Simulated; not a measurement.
{"material": "Pnma NiGe(011) on R-3 MgPSe₃(0001)", "family": "metals on semiconductors and insulators", "design": {"substrate": "MgPSe3", "film": "NiGe", "fit": 1}, "method": "One abrupt interface between two stoichiometric slabs in vacuum, at 0 K, with the film strained to the substrate. Indices are on the axes of each space group's standard setting. Each crystal was relaxed beforehand in r²SCAN+rVV10 in VASP. The learned potential PET-MAD ranked its faces and endings, and with D3 chose the arrangement, and but for magnetic metals and some other magnets set the film's thinning and inner displacements and each slab's far face, which DFT holds as they are. r²SCAN+rVV10 in our DFT code (PAW, 480 eV, dipole correction) relaxed up to 6 Å on each side of the interface, and the same atoms of each slab alone, for up to three pairs of endings. The values are those of the pair with the highest work of separation less the cost of its two cuts, which is the potential's less what the bare slabs gain in DFT. Band edges are those of the unstrained bulk crystals in HSE06, plus any spin–orbit shift from r²SCAN in VASP, lined up by the atoms' potentials in each slab's middle, and followed to the interface along any field there.", "check_against_measurements": {"summary": "The barriers were compared with published measurements on 249 pairs, whatever face was measured and with a pair's two barriers related by its measured gap, and were 0.45 eV off for electrons and 0.53 for holes (root mean square), with the largest misses on wide gaps. Their differences between two substrates under one metal beat predicting none, though for electrons only narrowly without the gaps of over 5 eV, but those between two metals on one substrate didn't: they were 0.44 eV off against 0.38, though 70% of those measured at 0.2 eV or more had the right sign. The works were compared with those of 62 pairs, mostly from liquid drops on ceramics or glass and then raised by 28% (the median by which the solid metals' calculated surface energies exceed their liquids' measured surface tensions), and were 0.76 J/m² too high on average, most of all on nitrides, SiC and diamond, and their differences were worse than predicting none (1.04 against 0.54 J/m²). The dipole is unchecked. Where two metals' barriers were calculated to differ by 0.65 eV or more, the measured difference was typically a third of that, so a ranking of metals is the calculation's, and may not hold in real contacts. The 25 electron barriers that were calculated at 0.6 eV or less, with 1.5 eV or more for holes, were 0.5 eV too low on average. About a fifth of the library was added after this comparison: most of its magnets, ordered alloys and semimetals, every crystal of over 24 atoms, and those with Pr, Nd or a noble gas. Eleven electron barriers with those metals, seven of them Cr's, were then 0.77 eV off, or 0.43 without Cr on BN, which was 2.2 eV too low. Three more were stopped unfinished.", "properties": {"electron barrier": {"bar": "missed, with an error in a change of substrate of 0.63 eV, against a bar of 0.40 and 1.31 for predicting no change", "least_change_taken_as_resolved": "0.65 eV"}, "hole barrier": {"bar": "missed, with an error in a change of substrate of 0.80 eV, against a bar of 0.40 and 1.71 for predicting no change", "least_change_taken_as_resolved": "0.8 eV"}}, "failed": {"a barrier's change between two metals on one substrate": "an error of 0.44 eV, against a bar of 0.40 and 0.38 for predicting no change", "work of separation": "an error in a change of 1.04 J/m², against a bar of 0.45 and 0.54 for predicting no change"}}, "known_limit": "Against measurements of liquid metals on crystals with a gap, this method's works of separation did worse than predicting no change. They are those of ideal, clean faces, and can be many times the measured ones, above all on diamond, SiC and nitrides. Our DFT code often warns that a k-mesh, which is shifted off Γ, lacks the crystal's symmetry. For 107 bulk crystals with that warning, the HSE06 gaps were within 0.1 eV of VASP's. Its effect on the slabs is untested.", "warnings": ["Nothing tests how far the two crystals would react in time, or whether this interface could be grown. Other faces, endings or oxygen contents can give very different values."], "substrate": {"formula": "MgPSe3", "space_group": "R-3", "lattice_lengths_A": [6.392, 6.392, 20.19], "face": "(0001)", "cells_in_the_ending": 1, "outer_planes_before_relaxing": "Se₃, P at 0.6 Å, Mg₂ at 1.7 Å, P at 2.8 Å", "on_the_relaxed_bare_face": "each element's outermost atom lies at a depth of 0.0 Å for Se, 0.6 Å for P and 1.7 Å for Mg", "hse06_gap_eV": 3.0, "r2scan_rvv10_gap_without_spin_orbit_coupling_eV": 2.45, "spin_orbit_coupling_included": true, "bare_ionisation_energy_eV": 6.61, "bare_electron_affinity_eV": 3.61}, "film": {"formula": "NiGe", "space_group": "Pnma", "lattice_lengths_A": [5.315, 3.426, 5.777], "face": "(011)", "cells_in_the_ending": 1, "outer_planes_before_relaxing": "Ge₂, Ni₂ at 0.8 Å, Ni₂ at 1.2 Å, Ge₂ at 2.0 Å", "on_the_relaxed_bare_face": "each element's outermost atom lies at a depth of 0.0 Å for Ge and 0.9 Å for Ni", "note": "The lattice lengths are the unstrained crystal's, and the bare levels the strained film's.", "bare_work_function_eV": 4.81}, "fit": "2 cells of NiGe(011) on 2 of MgPSe₃(0001), with [01-1] along [1-210], in 70.8 Å² and 124 atoms; the film is strained by +4.1% and −4.8% in the plane and −0.5% along its normal", "values": {"electron_barrier_eV": 0.77, "hole_barrier_eV": 2.23, "work_of_separation_J_per_m2": 0.3, "shortest_distance_across_A": 2.91, "interface_dipole_eV": 0.43}, "standard_errors": {}, "definitions": {"electron_barrier_eV": "The substrate's conduction edge less the Fermi level.", "hole_barrier_eV": "The Fermi level less the substrate's valence edge.", "work_of_separation_J_per_m2": "The energy to part the interface into two relaxed slabs, with the film still strained.", "shortest_distance_across_A": "The shortest distance between an atom of the substrate and one of the film.", "interface_dipole_eV": "How far joining raises the film's levels against the substrate's, from where a common vacuum level puts them."}, "search": ["the learned potential PET-MAD, with D3's dispersion, relaxed 32 placings, and has a work of separation of 0.46 J/m² for this one", "MgPSe₃ ends, before relaxing and in one cell of its face, in Se₃, P at 0.6 Å, Mg₂ at 1.7 Å, P at 2.8 Å", "NiGe ends, before relaxing and in one cell of its face, in Ge₂, Ni₂ at 0.8 Å, Ni₂ at 1.2 Å, Ge₂ at 2.0 Å"], "other_endings": [], "bonding": "shortest distance across 2.91 Å (Ge–Se, the film's atom first); contacts within 1.17 times their covalent radii and 0.7 Å of both atoms' shortest: none", "structure": {"cell_A": [[6.392, 0.0, 0.0], [0.0, 11.071, 0.0], [0.0, 0.0, 43.2]], "symbols": "Se Se Se P Mg Mg P Se Se Se Se Se Se P Mg Mg P Se Se Se Se Se Se P Mg Mg P Se Se Se Se Se Se P Mg Mg P Se Se Se Se Se Se P Mg Mg P Se Se Se Se Se Se P Mg Mg P Se Se Se Ge Ge Ni Ni Ni Ni Ge Ge Ge Ge Ni Ni Ni Ni Ge Ge Ge Ge Ni Ni Ni Ni Ge Ge Ge Ge Ni Ni Ni Ni Ge Ge Ge Ge Ni Ni Ni Ni Ge Ge Ge Ge Ni Ni Ni Ni Ge Ge Ge Ge Ni Ni Ni Ni Ge Ge Ge Ge Ni Ni Ni Ni Ge Ge", "substrate_atoms": 60, "positions_from_the_learned_potential_A": [[4.24, 3.67, 6.55], [4.25, 0.02, 6.55], [1.08, 1.84, 6.55], [3.19, 1.84, 7.16], [6.39, 3.69, 8.26], [6.39, 0.0, 8.28], [3.2, 1.85, 9.37], [2.15, 0.02, 9.98], [2.13, 3.67, 9.97], [5.3, 1.86, 9.98], [1.04, 1.84, 13.26], [4.27, 3.72, 13.26], [1.09, 5.51, 13.26], [0.0, 0.0, 13.87], [3.2, 1.85, 14.95], [0.0, 3.69, 15.0], [3.2, 5.54, 16.08], [2.16, 3.7, 16.69], [5.32, 1.82, 16.69], [2.11, 0.02, 16.69], [1.06, 5.48, 20.01], [1.07, 1.82, 19.99], [4.28, 3.66, 19.99], [0.0, 3.64, 20.59], [3.17, 5.49, 21.67], [3.22, 1.84, 21.65], [0.02, 3.6, 22.8], [5.33, 1.82, 23.46], [5.33, 5.46, 23.37], [2.13, 3.62, 23.42], [1.05, 9.21, 6.55], [1.05, 5.55, 6.55], [4.28, 7.37, 6.55], [6.39, 7.38, 7.16], [3.19, 9.23, 8.26], [3.19, 5.54, 8.28], [6.39, 7.38, 9.37], [5.34, 5.55, 9.98], [5.33, 9.2, 9.97], [2.11, 7.39, 9.98], [4.23, 7.37, 13.26], [1.07, 9.26, 13.26], [4.28, 11.05, 13.26], [3.2, 5.54, 13.87], [6.39, 7.38, 14.95], [3.2, 9.23, 15.0], [6.39, 11.07, 16.08], [5.36, 9.23, 16.69], [2.12, 7.35, 16.69], [5.3, 5.56, 16.69], [4.24, 11.02, 19.99], [4.26, 7.35, 20.02], [1.09, 9.18, 20.01], [3.2, 9.19, 20.6], [6.36, 11.06, 21.65], [0.04, 7.34, 21.67], [3.2, 9.16, 22.82], [2.14, 7.35, 23.48], [2.13, 11.03, 23.36], [5.32, 9.18, 23.4], [0.23, 2.86, 36.65], [3.43, 2.06, 36.65], [2.17, 3.81, 35.78], [5.36, 6.65, 35.79], [4.7, 3.74, 35.51], [1.51, 1.19, 35.5], [0.23, 4.9, 34.85], [3.43, 5.56, 34.85], [1.75, 2.78, 33.76], [4.95, 2.15, 33.77], [3.66, 3.91, 32.99], [0.46, 6.54, 32.99], [6.26, 3.84, 32.67], [3.07, 1.08, 32.67], [1.77, 4.9, 31.82], [4.97, 5.56, 31.82], [3.38, 2.79, 30.92], [0.18, 2.13, 30.92], [5.28, 3.84, 30.04], [2.1, 6.61, 30.08], [1.5, 3.77, 29.74], [4.69, 1.15, 29.75], [3.39, 4.91, 28.98], [0.21, 5.54, 29.01], [4.92, 2.77, 27.88], [1.72, 2.16, 27.87], [0.44, 3.97, 27.23], [3.64, 6.52, 27.23], [2.98, 3.89, 26.92], [6.18, 1.05, 26.89], [4.93, 4.87, 26.14], [1.71, 5.66, 26.12], [0.23, 8.4, 36.65], [3.43, 7.6, 36.65], [2.17, 9.34, 35.78], [5.36, 1.11, 35.79], [4.7, 9.28, 35.51], [1.51, 6.72, 35.5], [0.23, 10.44, 34.85], [3.43, 0.02, 34.85], [1.75, 8.31, 33.76], [4.95, 7.68, 33.77], [3.66, 9.45, 32.99], [0.46, 1.01, 32.99], [6.26, 9.38, 32.67], [3.07, 6.62, 32.67], [1.77, 10.43, 31.82], [4.97, 0.03, 31.82], [3.39, 8.32, 30.92], [0.19, 7.68, 30.92], [5.29, 9.4, 30.07], [2.08, 1.08, 30.03], [1.5, 9.33, 29.73], [4.7, 6.67, 29.74], [3.41, 10.45, 29.0], [0.19, 0.02, 28.96], [4.92, 8.32, 27.91], [1.72, 7.67, 27.92], [0.44, 9.47, 27.22], [3.63, 0.97, 27.24], [2.98, 9.39, 26.98], [6.18, 6.6, 27.01], [4.91, 10.35, 26.14], [1.74, 0.06, 26.14]], "relaxed_positions_A": [[4.24, 3.67, 6.55], [4.25, 0.02, 6.55], [1.08, 1.84, 6.55], [3.19, 1.84, 7.16], [6.39, 3.69, 8.26], [6.39, 0.0, 8.28], [3.2, 1.85, 9.37], [2.15, 0.02, 9.98], [2.13, 3.67, 9.97], [5.3, 1.86, 9.98], [1.04, 1.84, 13.26], [4.27, 3.72, 13.26], [1.09, 5.51, 13.26], [0.0, 0.0, 13.87], [3.2, 1.85, 14.95], [0.0, 3.69, 15.0], [3.2, 5.54, 16.08], [2.16, 3.7, 16.69], [5.32, 1.82, 16.69], [2.11, 0.02, 16.69], [1.11, 5.46, 19.92], [1.11, 1.8, 19.92], [4.33, 3.64, 19.92], [0.05, 3.63, 20.52], [3.21, 5.48, 21.65], [3.26, 1.8, 21.61], [0.05, 3.6, 22.73], [5.37, 1.81, 23.38], [5.38, 5.46, 23.29], [2.16, 3.59, 23.35], [1.05, 9.21, 6.55], [1.05, 5.55, 6.55], [4.28, 7.37, 6.55], [6.39, 7.38, 7.16], [3.19, 9.23, 8.26], [3.19, 5.54, 8.28], [6.39, 7.38, 9.37], [5.34, 5.55, 9.98], [5.33, 9.2, 9.97], [2.11, 7.39, 9.98], [4.23, 7.37, 13.26], [1.07, 9.26, 13.26], [4.28, 11.05, 13.26], [3.2, 5.54, 13.87], [6.39, 7.38, 14.95], [3.2, 9.23, 15.0], [6.39, 11.07, 16.08], [5.36, 9.23, 16.69], [2.12, 7.35, 16.69], [5.3, 5.56, 16.69], [4.31, 11.01, 19.91], [4.31, 7.32, 19.91], [1.15, 9.17, 19.93], [3.27, 9.16, 20.51], [6.43, 11.02, 21.63], [0.09, 7.32, 21.62], [3.26, 9.13, 22.72], [2.2, 7.33, 23.45], [2.21, 11.0, 23.33], [5.38, 9.14, 23.32], [0.24, 2.88, 36.74], [3.44, 2.08, 36.74], [2.18, 3.83, 35.88], [5.38, 6.67, 35.88], [4.71, 3.76, 35.6], [1.52, 1.21, 35.6], [0.24, 4.92, 34.94], [3.44, 5.58, 34.94], [1.76, 2.8, 33.85], [4.96, 2.17, 33.86], [3.67, 3.93, 33.09], [0.47, 6.57, 33.08], [6.27, 3.86, 32.76], [3.08, 1.1, 32.76], [1.78, 4.92, 31.91], [4.98, 5.58, 31.91], [3.37, 2.81, 30.99], [0.17, 2.15, 30.99], [5.27, 3.87, 30.12], [2.08, 6.63, 30.16], [1.47, 3.8, 29.84], [4.67, 1.16, 29.83], [3.38, 4.95, 29.07], [0.2, 5.58, 29.09], [4.87, 2.81, 27.96], [1.66, 2.18, 27.94], [0.39, 3.99, 27.33], [3.59, 6.53, 27.3], [2.91, 3.94, 27.05], [6.11, 1.05, 27.04], [4.87, 4.87, 26.2], [1.64, 5.67, 26.12], [0.24, 8.42, 36.74], [3.44, 7.62, 36.74], [2.18, 9.36, 35.88], [5.38, 1.13, 35.88], [4.71, 9.3, 35.6], [1.52, 6.74, 35.6], [0.24, 10.46, 34.94], [3.44, 0.04, 34.94], [1.76, 8.33, 33.85], [4.96, 7.7, 33.86], [3.67, 9.47, 33.09], [0.47, 1.03, 33.08], [6.27, 9.4, 32.76], [3.08, 6.64, 32.76], [1.78, 10.45, 31.91], [4.98, 0.05, 31.91], [3.37, 8.34, 31.01], [0.17, 7.69, 31.01], [5.27, 9.41, 30.15], [2.07, 1.1, 30.1], [1.48, 9.33, 29.83], [4.67, 6.7, 29.84], [3.39, 10.46, 29.1], [0.18, 0.02, 29.05], [4.86, 8.35, 27.96], [1.67, 7.67, 27.95], [0.39, 9.49, 27.29], [3.58, 1.0, 27.36], [2.91, 9.44, 27.1], [6.11, 6.6, 27.1], [4.82, 10.4, 26.19], [1.67, 0.09, 26.18]], "largest_force_eV_per_A": 0.049}, "run_times": ["structure search with the learned potential PET-MAD and D3 (124 atoms): 295 s on 16 vCPUs (AMD EPYC).", "r²SCAN+rVV10 potentials and edges of a bulk crystal in our DFT code (10 atoms): 7 s on 16 vCPUs (AMD EPYC).", "HSE06 band edges of a bulk crystal in our DFT code (10 atoms): 19 s on 16 vCPUs (Intel Xeon).", "r²SCAN+rVV10 relaxation of a slab in our DFT code, 3 runs (60 to 124 atoms): 81 to 549 s each on 16 vCPUs (Intel Xeon).", "r²SCAN+rVV10 single point of a slab in our DFT code, 3 runs (60 to 124 atoms): 127 to 787 s each on 16 vCPUs (Intel Xeon)."]}